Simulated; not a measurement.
{"formula": "Na2PaPo3", "space_group": "C2/m", "property": "magnetic ordering temperature, exchange couplings and magnons", "method": {"name": "r²SCAN linear response, with a classical Monte Carlo", "program": "The DFT code and UppASD 6.0.2", "known_error": "Our tests had too few crystals with such spins to give its error."}, "notes": ["These values belong to the calculated collinear order, which may well not be the real one, and another order would have others.", "The spins are turned slightly, with all the electrons free to relax, and the energy is mapped on E = −Σ J e·e over pairs of unit vectors, so a positive J favours parallel spins.", "The response is on a k-mesh of 80 points, with 132 empty bands and a smearing of 0.05 eV.", "The Curie–Weiss temperature is much rougher than an ordering temperature, and can have the wrong sign where couplings compete.", "With the same couplings, quantum spins S would have mean-field and Curie–Weiss temperatures (S + 1)/S times as large as these classical ones.", "The remaining notes are on the crystal's structure and ground state.", "Nearly all the compounds of Po from which the hull is built are copies of like elements' compounds, so a missing competing phase is likelier than usual.", "Few compounds of Pa have been made, so a missing competing phase is likelier than usual.", "A partly filled 5f shell has several states in r²SCAN, and a calculation can end in one that is up to 0.1 eV per atom above the lowest, with another gap and another ranking of the magnetic orders.", "With moments on an open 5f shell, the gap in r²SCAN+rVV10 was typically one to two thirds of HSE06's in our tests, both without spin–orbit coupling, which may narrow them.", "With spin–orbit coupling a gap in r²SCAN+rVV10 is usually too narrow, so it needn't be nearer the real one than the gap without.", "r²SCAN+rVV10 can choose the wrong magnetic order, or give one to a crystal that really has none."], "caution": "Some of these results are doubtful; see the notes after them.", "structure": {"cell": {"a": 7.967, "b": 13.809, "c": 7.99, "beta": 109.5}, "sites": [["Na", "2a", 0, 0, 0], ["Na", "2d", 0, 0.5, 0.5], ["Na", "4g", 0, 0.3373, 0], ["Pa", "4h", 0, 0.1673, 0.5], ["Po", "4i", 0.2347, 0, 0.7412], ["Po", "8j", 0.2463, 0.173, 0.2593]], "relaxed_in": "r²SCAN+rVV10", "starting_structure": "a guess, made by putting other elements into another crystal's structure, with its cell estimated from like compounds, by learned potentials and a fit to DFT's volumes"}, "values": {"neel_temperature_K": null}, "ground_state": {"method": "r²SCAN+rVV10", "program": "dft", "energy_above_hull_meV_per_atom": 0, "magnetic_order": "antiferromagnetic"}, "notes_on_the_results": {"notes": ["Because of the f moments of Pa, none of the figures below is given as a value.", "In this calculation it is an insulator. Its spins are Pa 1.03 μB, with what they induce around them. Spin–orbit coupling is left out, and the functional describes the f moments of Pa badly, so what follows may be far from the truth.", "The chief couplings in meV, each with the first atom's number of such neighbours and how their spins lie: Pa–Pa −2.25 (2 at 4.59 Å, opposed), −2.01 (1 at 4.62 Å, opposed), −0.03 (6 at 7.98 Å, parallel), +0.02 (4 at 7.98 Å, half opposed), −0.14 (2 at 9.21 Å, parallel), −0.08 (2 at 9.21 Å, opposed), −0.14 (2 at 9.23 Å, opposed).", "All of one atom's couplings add up to: Pa +6.51 meV. In such a sum each counts as positive where it favours this order. The model fades them out between 7 and 14 Å, and each sum is of the faded ones, though the chief couplings are given whole. In the model, parallel spins lie 6.9 meV per spin above this order, with the structure held.", "This order isn't quite stable in the model, but cooling it in UppASD finds nothing that is lower by a thousandth of its energy.", "In a classical Monte Carlo (UppASD) it orders at 12 K, against 25 K in mean field. In one direction the order has next to no stiffness, so the Monte Carlo's figure depends much on the shape of the sample that was simulated, and isn't given as a value. The Curie–Weiss temperature is −29 K for these classical spins.", "Magnons, by UppASD's linear spin-wave theory without anisotropy: their band is 13 meV wide, and long waves travel at 6.8 km/s in the fastest direction. The long waves' speed in the slowest direction couldn't be settled.", "In our tests this response put near neighbours' couplings up to about 4 meV too far in favour of the order that it started from. With couplings as weak as these, that can decide whether the order is stable, and raise its temperature and its magnons' energies and speeds.", "The remaining notes are on the crystal's structure and ground state.", "The ground state's moments on protactinium are the spins alone, without the orbital moments that spin–orbit coupling brings. The real moments on protactinium, and their order, may be quite different, or they may vanish."]}, "run_times": {"this_property": ["r²SCAN single point (12 atoms, 36 k-points, spin-polarised, light settings): 2.3 min on 4 vCPUs (Intel Xeon).", "r²SCAN single point with exchange couplings (12 atoms, 80 k-points, spin-polarised): 7.0 min on 32 vCPUs (Intel Xeon).", "UppASD, classical Heisenberg Monte Carlo temperature scan with the model's ground state and spin waves (2 spins and 60 couplings per cell, supercells of some thousands of spins): 17 s on 16 vCPUs (Intel Xeon).", "Together these used 4.0 vCPU-hours."]}}